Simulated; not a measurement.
{"material": "P-3m1 GeSb₄Te₇(0001) on R3c BaB₂O₄(11-20)", "family": "junctions of semiconductors and insulators", "design": {"substrate": "BaB2O4", "film": "GeSb4Te7", "fit": 1}, "method": "Our DFT code. r²SCAN+rVV10 with PAW at 480 eV and a dipole correction, on two stoichiometric slabs that meet at one interface, in vacuum. A metal's slab is about 12 Å thick, and another's about 18 to 22 Å, or less in the densest crystals. The learned potential PET-MAD, with D3, thins the strained film, relaxes each slab's far face, and searches the placings of a few stored endings. It moves a magnetic metal, and some other magnets, only as a whole, and those thin as a usual metal does. For up to three pairs of endings, DFT then relaxes up to 6 Å on each side of the interface, with the rest of the film rigid, and the same atoms of each slab alone. The values are those of the pair with the highest work of separation less the cost of its two cuts, which is the potential's less what the bare slabs gain in DFT. Band edges are the unstrained bulk crystals' in HSE06, plus spin–orbit shifts from r²SCAN in VASP where an element is as heavy as Cu (in a magnet, only with Se, Br, Te or I). They are lined up by the atoms' potentials in each slab's middle, and followed to the interface along any field there. Where a metal's carriers enter r²SCAN's own bands, they are read just behind the relaxed atoms. The crystals were relaxed once beforehand in VASP's r²SCAN+rVV10, and PET-MAD ranked their faces.", "check_against_measurements": {"summary": "The valence offsets were compared with published measurements on 103 pairs, whatever face was measured, and the conduction offsets on 40, many of them derived from measured gaps. They were 0.91 and 0.93 eV off (root mean square). Half of the valence offsets were within 0.38 eV, but 19 missed by over 1 eV, and the worst by 3.9 eV. Sorted afterwards, those with a face that is said to be made neutral by a partly filled plane, or with a warning of a field, did no better than predicting no change, and those with a gap of over 6 eV were about 1.2 eV off. The work and the dipole are unchecked. About a fifth of the library was added after this comparison: most of its magnets, ordered alloys and semimetals, every crystal of over 24 atoms, and those with Pr, Nd or a noble gas.", "properties": {"valence offset": {"bar": "missed, with a mean error in a change of 0.92 eV, against a bar of 0.35 and 1.76 for predicting no change", "least_change_taken_as_resolved": "0.95 eV"}, "conduction offset": {"bar": "missed, with a mean error in a change of 0.70 eV, against a bar of 0.35 and 1.42 for predicting no change", "least_change_taken_as_resolved": "0.95 eV"}}}, "no_result": "The band edges of bulk GeSb₄Te₇ couldn't be calculated, so no DFT was run on the interface. The electrons did not reach self-consistency.", "run_times": ["r²SCAN+rVV10 potentials and edges of a bulk crystal in our DFT code, 2 runs (12 to 42 atoms): 17 to 18 s each on 16 vCPUs (AMD EPYC).", "HSE06 band edges of a bulk crystal in our DFT code (42 atoms): 25 s on 60 vCPUs (AMD EPYC).", "HSE06 band edges of a bulk crystal in our DFT code (12 atoms): 36 s on 16 vCPUs (AMD EPYC).", "structure search with the learned potential PET-MAD and D3 (198 atoms): 553 s on 16 vCPUs (AMD EPYC)."]}